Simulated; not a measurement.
{"formula": "CuZnCr4Te8", "space_group": "F-43m", "property": "magnetocrystalline anisotropy and orbital moments", "method": {"name": "r²SCAN with spin–orbit coupling, by second variation with a local stand-in for r²SCAN's exchange–correlation kernel in the spins' response", "program": "dft", "known_error": "We haven't tested its orbital moments against measurements."}, "notes": ["Orbital moments are means over a site's atoms, within atomic spheres, in second variation, and positive where parallel to the atom's spin.", "The finest k-mesh has 125 points, with 194 empty bands and a smearing of 0.1 eV.", "An element's sites are numbered as they come in the structure.", "The remaining notes are on the crystal's structure and ground state.", "r²SCAN+rVV10 can give a metal moments that are too large, or that the real one lacks, and can choose the wrong order."], "structure": {"cell": {"a": 11.242}, "sites": [["Cu", "4a", 0, 0, 0], ["Zn", "4c", 0.25, 0.25, 0.25], ["Cr", "16e", 0.6267, 0.6267, 0.6267], ["Te", "16e", 0.384, 0.384, 0.384], ["Te", "16e", 0.8686, 0.8686, 0.8686]], "relaxed_in": "r²SCAN+rVV10", "starting_structure": "a guess, made by putting other elements into another crystal's structure, and relaxing or resizing it with learned potentials"}, "values": {"anisotropy_constant_MJ_per_m3": null, "spin_magnetisation_T": 0.38, "orbital_moments_μB": {"spins along a": {"Cu": 0.003, "Cr": 0.013, "Te1": 0.01, "Te2": 0.01}}}, "ground_state": {"method": "r²SCAN+rVV10", "program": "dft", "energy_above_hull_meV_per_atom": 1, "magnetic_order": "ferromagnetic"}, "notes_on_the_results": {"notes": ["Spin–orbit coupling is added to the collinear state by second variation. In r²SCAN the spin moments within atomic spheres are Cu −0.09, Cr 3.10, Te1 −0.13, Te2 −0.14 μB.", "The crystal and its order are cubic, so to second order in the coupling no direction is favoured. The fourth-order constant that is left isn't calculated. In a metal it is usually some hundredths of a MJ/m³, but can be much more where an atom has a large orbital moment."]}, "run_times": {"this_property": ["r²SCAN single point with force-theorem magnetic anisotropy (14 atoms, 5×5×5 k-mesh, spin-polarised): 3.5 min on 4 vCPUs (Intel Xeon)."]}}